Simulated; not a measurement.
{"series": "Adsorption of RuO4 on metals with adsorbed O, beyond DFT", "what_changes": "the metal, with its usual cover of O", "about": "These values are gathered from the members' own records, and the series may have further members that aren't given here. A pair of members is compared in the methods that have both. The methods disagree on it if two put it in opposite orders, each by more than any stated margin, and it's otherwise too close to tell if one is within that margin. Signs are counted likewise. A percentage is null where the mean size is within the margin. Agreement between methods doesn't show that they're right.", "quantities": [{"quantity": "adsorption energy, in eV", "methods_and_checks": ["Plane-wave PAW DFT, with one adsorbate in a periodic slab's cell. A learned potential proposed the poses, r²SCAN+rVV10 relaxed the best, and the other functionals took its lowest structure, which they relaxed again on metals and left as it was elsewhere, so another form may be lower in them. Each value is for the lowest structure found in which the adsorbate stays whole, counted from the clean slab and the free adsorbate, and is negative for binding. A member that reacted in every start, or in effect in its lowest structure, is missing. Reactions weren't searched for and no barrier was calculated, so a member with no remark on a lower product may be only metastable too. Members can also differ in their cell, as each one's coverage shows, and unlike surfaces in their slab's thickness and in how fully they're ended. The methods beyond DFT are single points on r²SCAN+rVV10's structures. The RPA takes the whole slab and PBEsol's orbitals, and rSE adds renormalised single excitations. A CCSD(T)-corrected value is RPA+rSE's on the slab, or failing that r²SCAN+rVV10's, plus CCSD(T)'s difference from it on a capped cluster."], "members": [{"member": "Mo(110), with half a layer of O in threefold hollows (2×1)", "note": "0.9 per nm²; O bonded to the surface's Mo at 2.05 Å, with 3 Ru–O bonds much stretched, with 2 Mo–O bonds of the slab opened; the search also met a lower product of a reaction, at -6.89 eV in r²SCAN+rVV10; in r²SCAN+rVV10 its class is unchecked against measurements; its own record has a doubt; in RPA its class is unchecked against measurements", "RPA": -6.61, "r²SCAN+rVV10": -6.68, "rev-vdW-DF2": -5.82}, {"member": "Ru(0001), with a quarter layer of O in hcp hollows (2×2)", "note": "1.0 per nm²; O bonded to the surface's Ru at 2.08 Å, with 2 Ru–O bonds much stretched; the search also met a lower product of a reaction, at -4.76 eV in r²SCAN+rVV10; in r²SCAN+rVV10 its class is unchecked against measurements; its own record has a doubt; in RPA its class is unchecked against measurements", "RPA": -3.52, "r²SCAN+rVV10": -3.77, "rev-vdW-DF2": -3.13, "vdW-DF2": -2.46}], "agreement": {"margin": 0.05, "all methods": {"on_each_member's_sign": {"agree": 2, "disagree": 0}, "on_each_pair's_order": {"agree": 1, "disagree": 0}}, "r²SCAN+rVV10 against RPA": {"on_each_member's_sign": {"agree": 2, "disagree": 0}, "on_each_pair's_order": {"agree": 1, "disagree": 0}, "mean_difference": -0.16, "mean_absolute_difference_as_percent_of_the_mean_size": 3.2, "mean_absolute_difference_in_changes_between_members_as_percent_of_their_mean_size": 5.8}, "rev-vdW-DF2 against RPA": {"on_each_member's_sign": {"agree": 2, "disagree": 0}, "on_each_pair's_order": {"agree": 1, "disagree": 0}, "mean_difference": 0.59, "mean_absolute_difference_as_percent_of_the_mean_size": 11.6, "mean_absolute_difference_in_changes_between_members_as_percent_of_their_mean_size": 12.9}}}]}